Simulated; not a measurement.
{"formula": "Nb3Mn8In", "space_group": "Cm", "property": "Bader charges", "method": {"name": "r²SCAN, with Bader's analysis of the density", "program": "our DFT code", "known_error": "In our tests on over 100 crystals, our DFT code's and VASP's mean charges of an element differed by 0.01 e in the median, and by about 0.3 e at most, in perchlorates, where our DFT code's match a calculation with all the electrons."}, "notes": ["Sites are numbered by element in the order of the structure's list, and are given only where an element's atoms differ by 0.05 e or more.", "A Bader charge is not an oxidation state: in a salt it's usually smaller, and in an alloy it also counts how the atoms share the space.", "Our own script averages the atoms' charges, and gives any maximum of the density on a bond between two like atoms of a non-metal or metalloid to those atoms.", "Electrons between the atoms, as in an electride, count as an atom's unless the density has a maximum there.", "The remaining notes are on the crystal's structure and ground state.", "A non-collinear magnetic order, of which none was calculated, may be lower.", "r²SCAN can give a metal moments that are too large, or that the real one lacks, and can choose the wrong order.", "r²SCAN's large moments on Mn made several metals' volumes over 5% too large in our tests."], "structure": {"cell": {"a": 8.684, "b": 5.135, "c": 8.075, "beta": 90.47}, "sites": [["Nb", "2a", 0, 0, 0], ["Nb", "2a", 0.0036, 0, 0.6548], ["Nb", "2a", 0.3158, 0, 0.1417], ["Mn", "2a", 0.4902, 0, 0.8276], ["Mn", "2a", 0.6587, 0, 0.073], ["Mn", "2a", 0.6679, 0, 0.576], ["Mn", "2a", 0.8394, 0, 0.3153], ["Mn", "4b", 0.0768, 0.247, 0.3229], ["Mn", "4b", 0.2499, 0.2477, 0.8303], ["In", "2a", 0.3287, 0, 0.513]], "relaxed_in": "r²SCAN", "starting_structure": "a guess, made by putting other elements into another crystal's structure, and relaxing or resizing it with learned potentials"}, "values": {"mean_charges_e": {"Nb": 0.62, "Mn": -0.22, "In": -0.09}, "charges_of_unlike_sites_e": {"Nb1": 0.66, "Nb2": 0.57, "Nb3": 0.62, "Mn1": -0.23, "Mn2": -0.32, "Mn3": -0.2, "Mn4": -0.21, "Mn5": -0.16, "Mn6": -0.24}, "mean_basin_volumes_Å3": {"Nb": 16.6, "Mn": 13.9, "In": 18.9}}, "ground_state": {"method": "r²SCAN", "program": "our DFT code", "energy_above_hull_meV_per_atom": 14, "magnetic_order": "antiferromagnetic"}, "notes_on_the_results": {"notes": ["The remaining notes are on the crystal's structure and ground state.", "The crystal's relaxation began in space group P3m1 with 12 atoms in the primitive cell, and didn't keep that symmetry."]}, "run_times": {"this_property": ["Our DFT code, r²SCAN single point with Bader charges (24 atoms, 240 k-points, spin-polarised): 3.8 min on 16 vCPUs (Intel Xeon)."]}}